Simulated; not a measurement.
{"reaction": "Co(tmeda)Cl2 + H → Co(CH3N(CH2)CH2CH2N(CH3)CH3)Cl2 + H2", "what": "Abstraction in the gas: H takes H from C.", "abbreviations": {"tmeda": "tetramethylethylenediamine, C6H16N2"}, "about": "One reaction of two uncharged molecules in the gas. The first is a precursor for atomic layer or chemical vapour deposition, a fragment of one or the product of its earlier exchanges, and the other a co-reactant, etchant, by-product or radical that it may meet. Such reactions run where doses overlap, and are only analogues of those on a surface. The reaction was listed by rule, so the same pair may react faster in another way, and its molecules may never have been made. Each is taken as a monomer, though some, such as BH3 and many of Al's, dimerise. Formulas show which atoms are joined, and no multiple bonds.", "method": {"program": "PySCF 2.15.1, in Gaussian basis sets with density fitting. Elements beyond Kr have scalar-relativistic core potentials, and lighter ones no relativity.", "search": "The learned potential OrbMol-v2 searched each molecule's shapes, conformers and spins. It sought the path from random guesses with the bonds half made, and by drawing the free molecules together, and followed each saddle down on both sides. Isomers of one complex are taken to interconvert freely.", "structures": "The lowest few forms of each molecule and the lowest path's saddles were relaxed in ωB97X-D3(BJ), in def2-TZVP with def2-SVP on C and H. So were that path's intermediates, and the reactants' complex and the deepest one where the potential binds them by over 34 kJ/mol, in one whole spin. That functional also gave the harmonic vibrations (by finite differences), the dipoles, the Mayer bond orders and the Hirshfeld charges, whose free atoms are spherical, spin-restricted Hartree–Fock ones.", "energies": "Single points on those structures in def2-TZVPD, with no counterpoise correction. ωB97M-V is the main method, and each molecule has the spin that is lowest in it. Open shells are unrestricted, and so is a singlet saddle, pair's complex or molecule with a partly filled d shell, where ωB97X-D3(BJ) finds that lower. Those states were tested for stability only in that functional, from which the others start. The d⁰ molecules of Cr, Ru and Os were tested too, unless a doubt says otherwise, but are taken as open shells only where all four functionals prefer that by 8 kJ/mol or more, since exact exchange favours it. Other singlet molecules are restricted and untested. r²SCAN has no exact exchange, and usually puts barriers too low. Spin–orbit coupling is left out, but for the levels of free O, OH and halogen atoms, which are from separate first-order PBE0 runs in our DFT code.", "thermal_terms": "Ideal gases at 1 bar, of rigid rotors with unscaled harmonic vibrations, each in one conformer. The entropy of modes under about 100 cm⁻¹ is damped by Grimme's formula. All the methods share these terms.", "rates": "Transition-state theory from the free reactants over each saddle, with Eckart's tunnelling. That is in series with their meeting, as hard spheres 5 Å across, and with the products' parting, by detailed balance with such a meeting (or for a single product, with its falling apart at kT/h). They're forward rates, in the limit of high pressure, with any complex in a steady state. An error of 10 kJ/mol changes one eightfold at 300 °C. The shared entropies' error can be tenfold too, and isn't in the spread."}, "known_errors": ["Against measurements on small molecules, ωB97M-V missed three of our five marks. Its reaction enthalpies are off by 7 kJ/mol on average (8%) in 27 cases with no transition metal, which passed, and by 20 (24%) in 14 with one, which missed. Its 16 rates of abstraction are off threefold on average, which passed. Its 12 other rates are off twentyfold, and their changes between like cases by 106%, which missed. The worst are its only two of transition metals: Ti(NMe2)4 with NH3 is ten million times too slow, for no known reason, and Fe(CO)4 with H2, which changes spin, 20,000 times too fast. Its 20 activation energies are off by 7 kJ/mol (42%), which missed. In that order CCSD(T), which lacks that Ti case, is off by 6%, 16%, elevenfold, eightfold and 21%. Four more cases have no calculated rate. Nearly all the rates are of silanes and germanes, and none is of Mo, W, Ru, Rh or Ir, nor of an exchange between centres, a silylation, an addition to an oxo or a transfer of O.", "In 47 random cases with a rate, most of them small, a separate search from other random starts gave one over ten times higher in 1 (2%), by 300,000 times, and over ten times lower in 2.", "DFT refines only the potential's lowest saddle for a stage, unless that fails. "], "molecules": {"Co(tmeda)Cl2": {"spin": "quartet", "reacting_bonds": ["C–H 1.10 Å, order 0.95"], "charges_e": ["Co +0.26", "C -0.06"], "dipole_D": 8.75, "symmetry_number": 2}, "H": {"spin": "doublet", "dipole_D": 0.0, "symmetry_number": 1}, "Co(CH3N(CH2)CH2CH2N(CH3)CH3)Cl2": {"spin": "triplet", "charges_e": ["Co +0.19"], "dipole_D": 9.77, "symmetry_number": 1}, "H2": {"spin": "singlet", "reacting_bonds": ["H–H 0.76 Å, order 1.00"], "dipole_D": 0.0, "symmetry_number": 2}}, "reaction_enthalpy_at_298_K_kJ_mol": {"ωB97M-V": -66.3, "PW6B95-D3(BJ)": -82.1, "PBE0-D3(BJ)": -67.4, "r²SCAN-D4": -117.0, "range": "50.7 kJ/mol, 61% of their mean size", "signs": "agree"}, "of_which_zero_point_kJ_mol": -5.8, "reaction_entropy_at_298_K_J_mol_K": 9.7, "ωB97M-V_reaction_free_energy_at_1_bar_kJ_mol": {"100 °C": -70.1, "200 °C": -71.3, "300 °C": -72.7, "400 °C": -74.1}, "paths": [{"whole_spin": "triplet", "tries": 208, "path": "The lowest found. A lower one may exist.", "stages": [{"saddle_between": "the reactants' complex and the products' complex, by descents on the potential, whose saddle is like this one", "imaginary_mode_cm-1": "1595i", "enthalpy_over_the_free_reactants_at_298_K_kJ_mol": {"ωB97M-V": 68.3, "PW6B95-D3(BJ)": 48.4, "PBE0-D3(BJ)": 44.0, "r²SCAN-D4": -10.3, "range": "78.6 kJ/mol, 184% of their mean size", "signs": "differ"}, "of_which_zero_point_kJ_mol": 8.4, "entropy_at_298_K_J_mol_K": -115.8, "parting": ["C–H 1.45 Å, order 0.35"], "forming": ["H–H 1.04 Å, order 0.34"], "other_bonds_between_the_two": ["Co–H 1.54 Å, order 0.52"], "charge_on_the_first_reactants_atoms_e": -0.03, "spin_on_them": 2.11, "structure_Å": "Co 0.00 0.00 0.00; C 2.70 -0.98 -0.85; H 3.34 -1.73 -1.35; H 3.00 -0.85 0.20; H 2.83 -0.01 -1.35; N 1.29 -1.40 -0.88; C 1.15 -2.63 -0.07; H 1.80 -3.43 -0.47; H 1.43 -2.41 0.96; H 0.10 -2.96 -0.09; C 0.82 -1.65 -2.25; H -0.20 -2.06 -2.18; H 1.46 -2.41 -2.73; C 0.81 -0.40 -3.15; H 1.83 0.02 -3.21; H 0.56 -0.73 -4.17; N -0.11 0.66 -2.80; C -1.49 0.54 -3.24; H -1.51 0.21 -4.28; H -1.97 1.53 -3.18; H -2.07 -0.16 -2.61; C 0.17 1.48 -1.70; H -0.60 1.41 -0.47; H -0.32 2.46 -1.79; H 1.23 1.61 -1.50; Cl 1.26 0.52 1.77; Cl -1.90 -1.20 -0.17; H -0.93 1.13 0.47"}], "lowest_complexes_found": [{"what": "the reactants' complex", "enthalpy_over_the_free_reactants_at_298_K_kJ_mol": {"ωB97M-V": -81.9, "PW6B95-D3(BJ)": -87.1, "PBE0-D3(BJ)": -82.1, "r²SCAN-D4": -122.3, "range": "40.4 kJ/mol, 43% of their mean size", "signs": "agree"}, "entropy_at_298_K_J_mol_K": -115.2, "parting": ["C–H 1.10 Å, order 0.95"], "forming": ["H–H 2.56 Å, order 0.00"], "other_bonds_between_the_two": ["Co–H 1.45 Å, order 0.80"], "charge_on_the_first_reactants_atoms_e": 0.01, "spin_on_them": 2.17}]}], "rates": {"°C": [100, 200, 300, 400], "log10_rate_constant_cm3_per_molecule_and_s": {"ωB97M-V": [-21.1, -19.3, -18.1, -17.1], "PW6B95-D3(BJ)": [-18.4, -17.1, -16.3, -15.6], "PBE0-D3(BJ)": [-17.8, -16.7, -15.9, -15.3], "r²SCAN-D4": [-11.0, -11.2, -11.2, -11.3], "range": [10.1, 8.1, 6.9, 5.8]}, "ωB97M-V_log10_chance_per_collision": [-12.4, -10.7, -9.5, -8.6], "ωB97M-V_limited_at_300_°C_by": "a saddle", "ωB97M-V_tunnelling_factor_at_the_highest_saddle": [8.2, 3.2, 2.1, 1.7]}, "doubts": ["Some of these results are doubtful; see the notes after them."], "notes_on_the_results": {"doubts": ["Co(CH3N(CH2)CH2CH2N(CH3)CH3)Cl2 mixes spins (⟨S²⟩ is 2.30 in ωB97M-V, for 2), so one determinant describes it poorly, and nothing was projected out.", "The triplet saddle mixes spins (⟨S²⟩ is 2.25 in ωB97M-V, for 2), so one determinant describes it poorly, and nothing was projected out."]}, "run_times": ["search over shapes, conformers and spins, with the learned potential OrbMol-v2, 2 runs (26 to 27 atoms): 89 to 238 s each on 16 vCPUs (AMD EPYC).", "ωB97X-D3(BJ) relaxations and vibrations, and single points in four functionals, in PySCF, 2 runs (26 to 27 atoms): 9,839 to 10,588 s each on 16 vCPUs (AMD EPYC).", "ωB97X-D3(BJ) relaxations and vibrations, and single points in four functionals, in PySCF, 2 runs (1 to 2 atoms): 3 to 8 s each on 4 vCPUs (AMD EPYC).", "search over shapes, conformers and spins, with the learned potential OrbMol-v2 (2 atoms): 12 s on 4 vCPUs (Intel Xeon).", "search for a reaction's path, with the learned potential OrbMol-v2, 2 runs (28 atoms): 1,385 to 1,954 s each on 16 vCPUs (AMD EPYC).", "ωB97X-D3(BJ) saddle search and vibrations, and single points in four functionals, in PySCF (28 atoms): 8,345 s on 16 vCPUs (Intel Xeon).", "ωB97X-D3(BJ) relaxation of a complex, its vibrations, and single points in four functionals, in PySCF (28 atoms): 6,349 s on 16 vCPUs (AMD EPYC)."]}